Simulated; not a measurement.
{"solid": "Pt3Zn", "about": "A crystal that was tested as a rival to conductors in their atomic layer deposition. It may be unstable, or no solid at these temperatures. It was relaxed from a database's structure, with no shaking. No other forms were searched, so this needn't be the lowest or the usual one.", "method": "Plane-wave PAW DFT, with no Hubbard U or spin–orbit coupling. rev-vdW-DF2 made the structures, and the other functionals are single points on those. Each energy had a search for lower electronic states, and is extrapolated to no smearing. optB88-vdW is close kin to rev-vdW-DF2, so their agreement shows little, and RPBE has no dispersion, which leaves layered and molecular crystals strained or unbound. Every functional's thermal terms come from rev-vdW-DF2's harmonic phonons (by phonopy), at a fixed volume, with no electronic, magnetic or configurational entropy. Melting, sublimation and other changes of phase are ignored.", "lab_check": "This sort of solid hasn't been checked against measurements here.", "formation_in_eV_an_atom": {"from": "solid Pt and solid Zn", "static_energy": {"rev-vdW-DF2": -0.316, "r²SCAN+rVV10": -0.36, "optB88-vdW": -0.319, "RPBE": -0.318}, "agreement_on_that": "The methods agree on the sign, and range over 0.04 eV an atom, or 13% of their mean.", "enthalpy_at_298_K": {"rev-vdW-DF2": -0.316, "r²SCAN+rVV10": -0.36, "optB88-vdW": -0.319, "RPBE": -0.318}, "free_energy_at_200_°C": {"rev-vdW-DF2": -0.311, "r²SCAN+rVV10": -0.355, "optB88-vdW": -0.314, "RPBE": -0.313}, "free_energy_at_300_°C": {"rev-vdW-DF2": -0.31, "r²SCAN+rVV10": -0.354, "optB88-vdW": -0.313, "RPBE": -0.312}, "free_energy_at_400_°C": {"rev-vdW-DF2": -0.309, "r²SCAN+rVV10": -0.353, "optB88-vdW": -0.312, "RPBE": -0.311}}, "in_rev-vdW-DF2": {"space_group": "Pm-3m (221)", "volume_in_Å³_an_atom": 14.97, "shortest_distances_in_Å": {"Pt–Pt": 2.766, "Pt–Zn": 2.766}, "structure": {"cell": {"a_Å": 3.912, "b_Å": 3.912, "c_Å": 3.912, "alpha": 90.0, "beta": 90.0, "gamma": 90.0}, "fractional_positions": "Zn 0.0000 0.0000 0.0000; Pt 0.5000 0.5000 0.0000; Pt 0.5000 0.0000 0.5000; Pt 0.0000 0.5000 0.5000"}, "phonons": {"atoms_in_the_supercell": 36, "highest_in_cm⁻¹_with_no_LO–TO_splitting": 206, "zero_point_energy_in_eV_an_atom": 0.022, "entropy_at_298_K_in_J/K_a_mole_of_formula_units": 164.6}}, "run_times": ["rev-vdW-DF2 relaxation of a crystal (4 atoms): 4 s on 16 vCPUs (AMD EPYC).", "rev-vdW-DF2 single point, with a search for lower electronic states (4 atoms): 9 s on 16 vCPUs (AMD EPYC).", "r²SCAN+rVV10 single point, with a search for lower electronic states (4 atoms): 12 s on 16 vCPUs (AMD EPYC).", "optB88-vdW single point, with a search for lower electronic states (4 atoms): 10 s on 16 vCPUs (AMD EPYC).", "RPBE single point, with a search for lower electronic states (4 atoms): 6 s on 16 vCPUs (AMD EPYC).", "rev-vdW-DF2 forces for phonopy's finite displacements, in the DFT code (36 atoms): 68 s on 16 vCPUs (AMD EPYC)."]}